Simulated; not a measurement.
{"formula": "LaY2Pd2Al7", "space_group": "R-3m", "property": "orbital make-up of the electronic states", "method": {"name": "r²SCAN, with Löwdin's projections of the states", "program": "our DFT code", "known_error": "In our tests on 61 crystals, our DFT code and VASP agreed within 0.05 eV on a centre and 1 point on a share nine times in ten, but another choice of orbitals often changes a share by 10 to 60% of itself, and typically moves a centre by 0.1 eV, or by 0.3 for an early metal's d and 0.7 for a metal's p."}, "notes": ["Our DFT code projects the states on free atoms' orbitals, made orthogonal by Löwdin's method, and our own script averages over energy, so counts and shares are approximate.", "A shell's centre is the mean energy of the middle 80% of its filled states, over all its element's atoms, and its marks are the means around their 10% and 90% points. Its count includes its share of the bonds, so a formally empty shell has one too.", "Energies are from the Fermi level, and states are counted down to −12 eV, or −17 for La 5d, Y 4d and Al 3p. A shell may have gaps between its marks, so its centre is a mean and needn't be a level. Weight in a distant band can pull a mark far out, and the centre too.", "Densities of states are of both spins, and are converged to about 5%, except beside narrow peaks and in dips. Those at the Fermi level are averaged over about 0.1 eV, so beside a steep edge they take in its tail.", "The rest of the states lies in shells that aren't named, such as most elements' outer s, or in no orbital, as between the atoms. Most metals' empty p shells aren't projected on, so their neighbours' counts and shares take in part of that weight.", "The d shells of La and Y are wide enough to take in part of the neighbours' states, so their weight in the filled states and at the Fermi level can be too high.", "The f shell of La is empty in the free atom, so its count is mixed in from other states, and its weight in the filled states and at the Fermi level depends much on the projection."], "structure": {"cell": {"a": 5.553, "c": 26.108}, "sites": [["La", "3a", 0, 0, 0], ["Y", "6c", 0, 0, 0.1438], ["Pd", "6c", 0, 0, 0.336], ["Al", "3b", 0, 0, 0.5], ["Al", "18h", 0.1632, 0.8368, 0.2533]], "relaxed_in": "r²SCAN", "starting_structure": "a guess, made by putting other elements into another crystal's structure, and relaxing or resizing it with learned potentials"}, "values": {"filled_shells": {"La 5d": {"electrons_per_atom": 2.2, "centre_eV": -2.28, "lower_mark_eV": -5.8, "upper_mark_eV": -0.3}, "La 4f": {"electrons_per_atom": 0.2, "centre_eV": -2.06, "lower_mark_eV": -4.6, "upper_mark_eV": -0.3}, "Y 4d": {"electrons_per_atom": 2.2, "centre_eV": -1.76, "lower_mark_eV": -5.4, "upper_mark_eV": -0.2}, "Pd 4d": {"electrons_per_atom": 9.3, "centre_eV": -3.57, "lower_mark_eV": -4.9, "upper_mark_eV": -2.0}, "Al 3p": {"electrons_per_atom": 2.2, "centre_eV": -3.05, "lower_mark_eV": -7.1, "upper_mark_eV": -0.6}}, "states_at_the_fermi_level_per_eV_per_atom": 0.44, "mean_states_per_eV_per_atom_in_ranges_from_the_fermi_level": {"−1.5 to 0 eV": 0.57, "−0.3 to 0 eV": 0.47, "0 to 0.3 eV": 0.49, "0 to 1.5 eV": 0.33}, "shares_at_the_fermi_level_percent": {"Al 3p": 36, "Y 4d": 35, "La 5d": 12, "Pd 4d": 6, "La 4f": 1, "the rest": 10}, "states_at_the_fermi_level_per_eV_per_atom_of_its_element": {"La 5d": 0.63, "La 4f": 0.056, "Y 4d": 0.94, "Pd 4d": 0.16, "Al 3p": 0.28}}, "ground_state": {"method": "r²SCAN", "program": "our DFT code", "energy_above_hull_meV_per_atom": 0, "magnetic_order": "none"}, "notes_on_the_results": {"notes": ["Within 1.5 eV of the Fermi level the density of states, per eV and atom and averaged over about 0.1 eV, is highest (0.75) at −1.30 eV. It stays above half of that from −2.43 to +0.33 eV, which reaches beyond those 1.5 eV. Within 1.5 eV of the Fermi level it is lowest (0.13) at +1.05 eV."]}, "run_times": {"this_property": ["Our DFT code, r²SCAN single point with density of states (12 atoms, 8×8×8 k-mesh, 14×14×14 k-mesh for the density of states): 28 s on 16 vCPUs (AMD EPYC)."]}}